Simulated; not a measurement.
{"formula": "Nb6O13", "space_group": "C2/m", "property": "Bader charges", "method": {"name": "r²SCAN, with Bader's analysis of the density", "program": "our DFT code", "known_error": "In our tests on over 100 crystals, our DFT code's and VASP's mean charges of an element differed by 0.01 e in the median, and by about 0.3 e at most, in perchlorates, where our DFT code's match a calculation with all the electrons."}, "notes": ["Sites are numbered by element in the order of the structure's list, and are given only where an element's atoms differ by 0.05 e or more.", "A Bader charge is not an oxidation state: in a salt it's usually smaller, and in an alloy it also counts how the atoms share the space.", "Our own script averages the atoms' charges, and gives any maximum of the density on a bond between two like atoms of a non-metal or metalloid to those atoms.", "Electrons between the atoms, as in an electride, count as an atom's unless the density has a maximum there."], "values": {"mean_charges_e": {"Nb": 2.59, "O": -1.19}, "charges_of_unlike_sites_e": {"Nb1": 2.21, "Nb2": 2.82, "Nb3": 2.73, "O1": -1.15, "O2": -1.21, "O3": -1.11, "O4": -1.09, "O5": -1.3, "O6": -1.23, "O7": -1.26}, "mean_basin_volumes_Å3": {"Nb": 10.4, "O": 14.7}}, "structure": {"cell": {"a": 13.028, "b": 3.858, "c": 10.605, "beta": 103.14}, "sites": [["Nb", "4i", 0.0791, 0, 0.599], ["Nb", "4i", 0.1408, 0, 0.9736], ["Nb", "4i", 0.2109, 0, 0.3552], ["O", "2a", 0, 0, 0], ["O", "4i", 0.0752, 0, 0.3958], ["O", "4i", 0.1068, 0, 0.7983], ["O", "4i", 0.1813, 0, 0.1847], ["O", "4i", 0.2543, 0, 0.5955], ["O", "4i", 0.3157, 0, 0.0048], ["O", "4i", 0.3769, 0, 0.3991]], "relaxed_in": "r²SCAN", "starting_structure": "a guess, made by putting other elements into another crystal's structure, and relaxing or resizing it with learned potentials"}, "ground_state": {"method": "r²SCAN", "program": "our DFT code", "energy_above_hull_meV_per_atom": 32, "magnetic_order": "none"}, "notes_on_the_results": {"notes": ["The basins leave out 2% of the cell, where the density is under 0.001 electrons per bohr³."]}, "run_times": {"this_property": ["Our DFT code, r²SCAN single point with Bader charges (19 atoms, 432 k-points): 19 s on 16 vCPUs (AMD EPYC)."]}}